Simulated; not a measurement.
{"material": "Cmce BaSiN₂(010) on F-43m AlP(110)", "family": "junctions of semiconductors and insulators", "design": {"substrate": "AlP", "film": "BaSiN2", "fit": 1}, "method": "One abrupt interface between two stoichiometric slabs in vacuum, at 0 K, with the film strained to the substrate. Indices are on the axes of each space group's standard setting. Each crystal was relaxed beforehand in r²SCAN+rVV10 in VASP. The learned potential PET-MAD ranked its faces and endings, and with D3 chose the arrangement, and but for magnetic metals and some other magnets set the film's thinning and inner displacements and each slab's far face, which DFT holds as they are. r²SCAN+rVV10 in our DFT code (PAW, 480 eV, dipole correction) relaxed up to 6 Å on each side of the interface, and the same atoms of each slab alone, for up to three pairs of endings. The values are those of the pair with the highest work of separation less the cost of its two cuts, which is the potential's less what the bare slabs gain in DFT. Band edges are those of the unstrained bulk crystals in HSE06, plus any spin–orbit shift from r²SCAN in VASP, lined up by the atoms' potentials in each slab's middle, and followed to the interface along any field there.", "check_against_measurements": {"summary": "The valence offsets were compared with published measurements on 103 pairs, whatever face was measured, and the conduction offsets on 40, many of them derived from measured gaps. They were 0.91 and 0.93 eV off (root mean square). Half of the valence offsets were within 0.38 eV, but 19 missed by over 1 eV, and the worst by 3.9 eV. Sorted afterwards, those with a face that is said to be made neutral by a partly filled plane, or with a warning of a field, did no better than predicting no change, and those with a gap of over 6 eV were about 1.2 eV off. The work and the dipole are unchecked. About a fifth of the library was added after this comparison: most of its magnets, ordered alloys and semimetals, every crystal of over 24 atoms, and those with Pr, Nd or a noble gas.", "properties": {"valence offset": {"bar": "missed, with a mean error in a change of 0.92 eV, against a bar of 0.35 and 1.76 for predicting no change", "least_change_taken_as_resolved": "0.95 eV"}, "conduction offset": {"bar": "missed, with a mean error in a change of 0.70 eV, against a bar of 0.35 and 1.42 for predicting no change", "least_change_taken_as_resolved": "0.95 eV"}}}, "known_limit": "Our DFT code often warns that a k-mesh, which is shifted off Γ, lacks the crystal's symmetry. For 107 bulk crystals with that warning, the HSE06 gaps were within 0.1 eV of VASP's. Its effect on the slabs is untested.", "warnings": ["Nothing tests how far the two crystals would react in time, or whether this interface could be grown. Other faces, endings or oxygen contents can give very different values."], "caution": "Some of these results are doubtful; see the notes after them.", "substrate": {"formula": "AlP", "space_group": "F-43m", "lattice_lengths_A": [5.464, 5.464, 5.464], "face": "(110)", "cells_in_the_ending": 1, "outer_planes_before_relaxing": "AlP, AlP at 1.9 Å", "on_the_relaxed_bare_face": "each element's outermost atom lies at a depth of 0.0 Å for P and 0.6 Å for Al", "hse06_gap_eV": 2.27, "r2scan_rvv10_gap_without_spin_orbit_coupling_eV": 1.86, "spin_orbit_coupling_included": false, "bare_ionisation_energy_eV": 6.28, "bare_electron_affinity_eV": 4.02}, "film": {"formula": "BaSiN2", "space_group": "Cmce", "lattice_lengths_A": [5.599, 11.371, 7.574], "face": "(010)", "cells_in_the_ending": 1, "outer_planes_before_relaxing": "Ba₂, N₄ at 0.7 Å, Si₂ at 1.3 Å, Si₂ at 2.4 Å", "on_the_relaxed_bare_face": "each element's outermost atom lies at a depth of 0.0 Å for Ba, 0.6 Å for N and 1.2 Å for Si", "note": "The lattice lengths are the unstrained crystal's, and the bare levels the strained film's.", "hse06_gap_eV": 4.14, "r2scan_rvv10_gap_without_spin_orbit_coupling_eV": 3.4, "spin_orbit_coupling_included": true, "bare_ionisation_energy_eV": 2.18, "bare_electron_affinity_eV": -1.96}, "fit": "1 cell of BaSiN₂(010) on 2 of AlP(110), with [100] along [001], in 42.2 Å² and 104 atoms; the film is strained by +2.0% and −2.4% in the plane and +0.1% along its normal", "values": {"valence_offset_eV": 1.31, "conduction_offset_eV": 3.19, "work_of_separation_J_per_m2": 0.47, "shortest_distance_across_A": 3.35, "interface_dipole_eV": -2.8, "alignment": "staggered (type II), with the lower conduction edge in AlP and the higher valence edge in BaSiN₂"}, "standard_errors": {}, "definitions": {"valence_offset_eV": "The film's valence edge less the substrate's.", "conduction_offset_eV": "The film's conduction edge less the substrate's.", "work_of_separation_J_per_m2": "The energy to part the interface into two relaxed slabs, with the film still strained.", "shortest_distance_across_A": "The shortest distance between an atom of the substrate and one of the film.", "interface_dipole_eV": "How far joining raises the film's levels against the substrate's, from where a common vacuum level puts them."}, "search": ["the learned potential PET-MAD, with D3's dispersion, relaxed 32 placings, and has a work of separation of 0.56 J/m² for this one", "AlP ends, before relaxing and in one cell of its face, in AlP, AlP at 1.9 Å", "BaSiN₂ ends, before relaxing and in one cell of its face, in Ba₂, N₄ at 0.7 Å, Si₂ at 1.3 Å, Si₂ at 2.4 Å"], "other_endings": [], "bonding": "shortest distance across 3.35 Å (Ba–P, the film's atom first); contacts within 1.17 times their covalent radii and 0.7 Å of both atoms' shortest: Ba–P 4.7 per nm² at 3.35–3.58 Å", "structure": {"cell_A": [[0.0, 5.464, 0.0], [-7.727, 0.0, 0.0], [0.0, 0.0, 56.0]], "symbols": "Al P Al P Al P Al P Al P Al P Al P Al P Al P Al P Al P Al P Al P Al P Al P Al P Al P Al P Al P Al P Ba Ba N N N N Si Si Si Si N N N N Ba Ba Ba Ba N N N N Si Si Si Si N N N N Ba Ba Ba Ba N N N N Si Si Si Si N N N N Ba Ba Ba Ba N N N N Si Si Si Si N N N N Ba Ba", "substrate_atoms": 40, "positions_from_the_learned_potential_A": [[-1.94, 2.33, 7.7], [-3.87, 1.22, 7.09], [-3.86, 0.0, 9.11], [-1.93, 4.1, 9.21], [-1.93, 2.72, 11.15], [-3.86, 1.34, 11.11], [-3.86, 0.0, 13.05], [-1.93, 4.1, 13.05], [-1.93, 2.73, 14.99], [-3.86, 1.37, 14.99], [-3.86, 0.0, 16.92], [-1.93, 4.1, 16.92], [-1.93, 2.73, 18.85], [-3.86, 1.37, 18.85], [-3.86, 5.45, 20.73], [-1.93, 4.08, 20.81], [-1.93, 2.72, 22.75], [-3.87, 1.38, 22.68], [-3.87, 5.04, 24.09], [-1.94, 3.96, 24.78], [-5.8, 2.33, 7.7], [-0.0, 1.22, 7.09], [-0.0, 0.0, 9.11], [-5.8, 4.1, 9.21], [-5.79, 2.72, 11.15], [-7.73, 1.34, 11.11], [0.0, 0.0, 13.05], [-5.8, 4.1, 13.05], [-5.8, 2.73, 14.99], [0.0, 1.37, 14.99], [0.0, 0.0, 16.92], [-5.8, 4.1, 16.92], [-5.8, 2.73, 18.85], [0.0, 1.37, 18.85], [-7.72, 5.45, 20.74], [-5.8, 4.08, 20.81], [-5.8, 2.74, 22.76], [-7.72, 1.37, 22.7], [-7.72, 5.06, 24.16], [-5.79, 3.98, 24.82], [-1.81, 2.09, 48.9], [-6.33, 4.82, 48.91], [-6.65, 2.09, 48.17], [-1.49, 4.82, 48.17], [-4.08, 0.73, 48.08], [-4.07, 3.46, 48.09], [-4.97, 2.09, 47.59], [-3.18, 4.82, 47.59], [-7.1, 2.09, 46.45], [-1.05, 4.82, 46.45], [-0.22, 3.45, 45.87], [-0.21, 0.72, 45.87], [-5.42, 2.09, 45.87], [-2.73, 4.82, 45.87], [-2.68, 2.09, 45.15], [-5.47, 4.82, 45.15], [-1.62, 4.81, 43.2], [-6.53, 2.1, 43.2], [-6.61, 4.82, 42.48], [-1.54, 2.09, 42.48], [-4.08, 3.45, 42.45], [-4.08, 0.72, 42.45], [-4.93, 4.82, 41.89], [-3.23, 2.09, 41.89], [-7.09, 4.82, 40.77], [-1.07, 2.09, 40.77], [-0.21, 0.72, 40.21], [-0.22, 3.45, 40.22], [-5.41, 4.82, 40.18], [-2.75, 2.08, 40.18], [-2.67, 4.83, 39.46], [-5.49, 2.08, 39.46], [-1.62, 2.08, 37.51], [-6.53, 4.83, 37.51], [-6.61, 2.09, 36.79], [-1.54, 4.82, 36.79], [-4.08, 0.72, 36.76], [-4.08, 3.45, 36.76], [-4.93, 2.09, 36.2], [-3.23, 4.82, 36.2], [-7.09, 2.09, 35.08], [-1.07, 4.82, 35.08], [-0.21, 3.45, 34.52], [-0.22, 0.72, 34.53], [-5.41, 2.09, 34.49], [-2.75, 4.81, 34.49], [-2.67, 2.09, 33.77], [-5.49, 4.81, 33.77], [-1.58, 4.82, 31.79], [-6.53, 2.09, 31.77], [-6.57, 4.84, 31.12], [-1.54, 2.09, 31.12], [-4.06, 3.45, 31.15], [-4.04, 0.72, 31.16], [-4.88, 4.82, 30.54], [-3.23, 2.09, 30.54], [-7.01, 4.83, 29.39], [-1.09, 2.09, 29.39], [-0.19, 0.72, 28.9], [-0.18, 3.45, 28.93], [-5.33, 4.82, 28.83], [-2.78, 2.1, 28.83], [-2.46, 4.8, 28.01], [-5.68, 2.13, 27.92]], "relaxed_positions_A": [[-1.94, 2.33, 7.7], [-3.87, 1.22, 7.09], [-3.86, 0.0, 9.11], [-1.93, 4.1, 9.21], [-1.93, 2.72, 11.15], [-3.86, 1.34, 11.11], [-3.86, 0.0, 13.05], [-1.93, 4.1, 13.05], [-1.93, 2.73, 14.99], [-3.86, 1.37, 14.99], [-3.86, 0.0, 16.92], [-1.93, 4.1, 16.92], [-1.93, 2.73, 18.85], [-3.86, 1.37, 18.85], [-3.86, 5.44, 20.76], [-1.93, 4.07, 20.81], [-1.93, 2.74, 22.79], [-3.87, 1.38, 22.69], [-3.86, 5.03, 24.12], [-1.93, 3.95, 24.82], [-5.8, 2.33, 7.7], [-0.0, 1.22, 7.09], [-0.0, 0.0, 9.11], [-5.8, 4.1, 9.21], [-5.79, 2.72, 11.15], [-7.73, 1.34, 11.11], [0.0, 0.0, 13.05], [-5.8, 4.1, 13.05], [-5.8, 2.73, 14.99], [0.0, 1.37, 14.99], [0.0, 0.0, 16.92], [-5.8, 4.1, 16.92], [-5.8, 2.73, 18.85], [0.0, 1.37, 18.85], [-7.72, 5.45, 20.77], [-5.8, 4.07, 20.81], [-5.8, 2.76, 22.81], [-7.72, 1.36, 22.71], [-7.72, 5.05, 24.2], [-5.78, 3.97, 24.87], [-1.79, 2.1, 48.85], [-6.32, 4.83, 48.86], [-6.64, 2.1, 48.12], [-1.48, 4.83, 48.12], [-4.06, 0.73, 48.03], [-4.06, 3.47, 48.04], [-4.95, 2.1, 47.54], [-3.16, 4.83, 47.54], [-7.08, 2.1, 46.4], [-1.03, 4.83, 46.4], [-0.2, 3.46, 45.82], [-0.19, 0.73, 45.82], [-5.4, 2.1, 45.82], [-2.71, 4.83, 45.82], [-2.66, 2.1, 45.1], [-5.45, 4.83, 45.1], [-1.61, 4.82, 43.15], [-6.52, 2.11, 43.15], [-6.6, 4.83, 42.43], [-1.53, 2.1, 42.43], [-4.06, 3.46, 42.4], [-4.06, 0.73, 42.4], [-4.91, 4.83, 41.84], [-3.21, 2.1, 41.84], [-7.07, 4.83, 40.72], [-1.05, 2.1, 40.72], [-0.2, 0.73, 40.16], [-0.2, 3.46, 40.17], [-5.39, 4.83, 40.13], [-2.73, 2.09, 40.13], [-2.65, 4.84, 39.41], [-5.47, 2.08, 39.41], [-1.61, 2.09, 37.46], [-6.52, 4.84, 37.46], [-6.6, 2.1, 36.74], [-1.53, 4.83, 36.74], [-4.06, 0.73, 36.71], [-4.06, 3.46, 36.71], [-4.91, 2.1, 36.15], [-3.21, 4.83, 36.15], [-7.07, 2.1, 35.03], [-1.05, 4.83, 35.03], [-0.2, 3.46, 34.47], [-0.2, 0.73, 34.48], [-5.39, 2.1, 34.44], [-2.73, 4.82, 34.44], [-2.65, 2.1, 33.72], [-5.47, 4.82, 33.72], [-1.57, 4.83, 31.77], [-6.54, 2.1, 31.76], [-6.56, 4.84, 31.08], [-1.56, 2.09, 31.08], [-4.06, 3.46, 31.08], [-4.06, 0.73, 31.09], [-4.89, 4.83, 30.49], [-3.24, 2.09, 30.48], [-7.02, 4.84, 29.35], [-1.1, 2.09, 29.35], [-0.19, 0.73, 28.89], [-0.19, 3.46, 28.93], [-5.34, 4.83, 28.78], [-2.78, 2.09, 28.79], [-2.48, 4.81, 28.02], [-5.67, 2.13, 27.93]], "largest_force_eV_per_A": 0.018}, "notes_on_the_results": {"warnings": ["Alone, the slab of BaSiN₂ has states deep in its gap, as a face that isn't fully reconstructed does. Its bare levels, the dipole and the work may therefore be far from a real surface's, and so may the line-up where the crystals hardly bond.", "The joined cell has next to no gap in r²SCAN, so the offsets depend on how the states there are filled."]}, "run_times": ["structure search with the learned potential PET-MAD and D3 (104 atoms): 193 s on 16 vCPUs (AMD EPYC).", "r²SCAN+rVV10 potentials and edges of a bulk crystal in our DFT code, 2 runs (2 to 16 atoms): 5 to 12 s each on 16 vCPUs (AMD EPYC).", "HSE06 band edges of a bulk crystal in our DFT code, 2 runs (2 to 16 atoms): 4 to 11 s each on 16 vCPUs (AMD EPYC, Intel Xeon).", "r²SCAN+rVV10 relaxation of a slab in our DFT code, 3 runs (40 to 104 atoms): 23 to 152 s each on 16 vCPUs (AMD EPYC).", "r²SCAN+rVV10 single point of a slab in our DFT code, 3 runs (40 to 104 atoms): 12 to 96 s each on 16 vCPUs (AMD EPYC)."]}